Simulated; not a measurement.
{"property": "nucleation of a metal on a surface: a small cluster, flat against heaped", "metal": "Re", "atoms": 6, "substrate": "bare θ-TaN(0001), ending in Ta", "series": ["Re clusters on bare θ-TaN(0001), ending in Ta, by the number of atoms", "Clusters of 6 atoms on bare θ-TaN(0001), ending in Ta, by the metal", "Clusters of 6 Re atoms, by the substrate"], "slab": "The slab was cut from the bulk crystal, with 7 atomic layers, and Ta outermost on both sides. The lowest 3 are held at the bulk's places. Its cell has 84 atoms. θ-TaN has the structure of WC, and isn't the usual hexagonal phase, ε. Barrier films are mostly cubic or amorphous.", "method": "Plane-wave PAW DFT, with a dipole correction, a 3×3 k-mesh and 0.15 eV of Gaussian smearing, from which the energies are extrapolated to none. PBEsol (cutoff 510 eV) chose the structures. r²SCAN+rVV10 (510 eV) and RPBE (510 eV) relaxed those again wherever they give a value, with no wider search. All are on r²SCAN+rVV10's lattice. In the DFT code each final energy had a search for lower electronic states with collinear spins, which doesn't try every magnetic order. There is no spin–orbit, zero-point or thermal term, and no vibrations were calculated. The free atom is in each method's lowest state, which needn't be the real atom's.", "search": "The learned potentials PET-MAD-S v1.6.0 and PET-OMat-S v1.0.0 (with D3) and a third one relaxed 490 random, grown and altered starts, and any that split or came within 4.3 Å of its periodic image was dropped. PBEsol at 450 eV on a 2×2 k-mesh shifted off Γ began to relax 22 of their low structures, and went on with 5, of which 3 had the full settings. A potential also chose some of the relaxations' steps, but every structure here ends on DFT's own forces (at most 0.06 eV/Å, or 0.08 in the other relaxed methods).", "definitions": "A cluster is heaped if an atom sits on top of others, or stands over 1.2 Å above one and clearly further from the slab, so an upright one counts. Any other is called flat, and can be tilted, puckered or even three-dimensional. Either may be a saddle. One under which a bond of the slab has parted counts apart, as reacted. Reactions, alloying and defects weren't searched for. But for their difference, the energies are of the lower of flat and heaped, and a positive binding is a gain.", "known_errors": "This method missed our own marks against measurements. In r²SCAN+rVV10, dimers' binding on metals had a median error of 47% (0.09 eV; always guessing the measured median gives 34%), too strong in 6 of 14, with the right sign in 10 of 11 changes over 0.1 eV. Lone atoms' binding, nearly all on metals, had a median error of 26% (0.53 eV; always guessing the measured median gives 15%), too strong in 21 of 26, with the right sign in 48 of 62 changes over 0.1 eV. Whether the flat cluster of six is the lower gave the observed wetting in 50 of 59 pairs, and wrongly said 'wets' in 9 and 'does not wet' in 0, while guessing that metals alone are wetted gets 50. No nitride, silica or passivated face was among these. A search of twice the effort from another seed, on 25 random pairs of this sort, ended over 0.1 eV lower for 8 of 129 structures and as much higher for 1 (by at most 1.2 eV, or 11% of that one's binding against free atoms). It found 6 forms that the first hadn't, and missed 3. With a denser mesh (and a metal one layer thicker) or a wider sheet, the binding per atom of 12 clusters of four against free atoms moved by at most 0.09 eV (2%). Heaped less flat moved by at most 0.11 eV (10% of its mean size), but for one case whose new search missed the lowest heap, by 2.0 eV.", "doubts": ["Some of these results are doubtful; see the notes after them."], "energies_eV": {"heaped less flat, for the whole cluster (positive if flat is lower)": {"PBEsol": 1.38, "r²SCAN+rVV10": 1.68, "RPBE": 1.27}, "binding per atom, against lone adatoms": {"PBEsol": 0.28, "r²SCAN+rVV10": 0.21, "RPBE": 0.09}, "binding of the last atom, against a lone adatom": {"PBEsol": 0.45, "r²SCAN+rVV10": 0.39, "RPBE": 0.19}, "energy per atom over the bulk metal": {"PBEsol": 0.88, "r²SCAN+rVV10": 0.81, "RPBE": 0.71}, "binding per atom, against free atoms": {"PBEsol": 7.9, "r²SCAN+rVV10": 7.15, "RPBE": 6.34}, "binding against two clusters, of 4 and 2 atoms": {"PBEsol": 0.77, "r²SCAN+rVV10": 0.63, "RPBE": 0.44}, "binding against two clusters, of 3 and 3 atoms": {"PBEsol": 1.19, "r²SCAN+rVV10": 0.91, "RPBE": 0.68}}, "agreement_on_the_sign": {"heaped less flat, for the whole cluster (positive if flat is lower)": "all 3 methods agree", "binding per atom, against lone adatoms": "all 3 methods agree"}, "structures_in_PBEsol": {"surface_cell_ang": [[10.15, 0.0], [-5.07, 8.79]], "flat": {"shape": "planar", "raised_atoms": 0, "distances_between_neighbours_ang": [2.4, 2.45, 2.48, 2.5, 2.54, 2.54, 2.73, 2.87], "each_atom's_nearest_in_the_slab_ang": ["Ta 2.53, Ta 2.64", "Ta 2.57, Ta 2.63", "Ta 2.57, Ta 2.60", "Ta 2.60, Ta 2.60", "Ta 2.55, Ta 2.60", "Ta 2.45, Ta 2.72"], "heights_over_the_clean_slab's_highest_atom_but_H_ang": [2.05, 2.06, 2.1, 2.14, 2.06, 2.11], "largest_move_of_a_slab_atom_but_H_ang": 0.1, "bader_charge_e": -2.95, "atoms'_Hirshfeld_moments_muB": [0.0, 0.0, 0.0, 0.0, 0.0, 0.0], "moment_of_the_cell_muB": 0.0, "work_function_eV": 4.22, "binding_within_the_cluster_lifted_off_and_frozen_eV": 22.09, "binding_of_that_frozen_cluster_to_the_slab_eV": 25.33, "distance_to_its_periodic_image_ang": 5.0, "atoms_from_its_middle_ang": ["Re 0.75 0.48 -0.04", "Re -1.32 -0.93 -0.02", "Re -0.63 2.54 0.01", "Re 2.88 -0.91 0.05", "Re 0.99 -2.38 -0.03", "Re -2.69 1.21 0.02"], "nearest_slab_atoms_ang": ["Ta -1.66 0.62 -2.12", "Ta 0.79 -0.95 -2.12", "Ta -1.69 -2.42 -2.07", "Ta -1.77 3.52 -2.07", "Ta 0.80 -3.90 -2.12", "Ta 0.82 2.11 -2.11", "Ta 3.33 0.57 -2.04", "Ta 3.33 -2.40 -2.04", "Ta -4.27 1.98 -2.05", "Ta -4.25 -0.92 -2.00"]}, "heaped": {"shape": "three-dimensional", "raised_atoms": 1, "distances_between_neighbours_ang": [2.4, 2.45, 2.46, 2.49, 2.5, 2.53, 2.53, 2.54, 2.57, 2.62], "each_atom's_nearest_in_the_slab_ang": ["Ta 2.56, Ta 2.64", "Ta 2.60, Ta 2.64, Ta 2.89", "Ta 2.60, Ta 2.85", "Ta 2.66, Ta 2.77, Ta 3.02", "Ta 2.50, Ta 2.64, Ta 2.74", "Ta 3.77"], "heights_over_the_clean_slab's_highest_atom_but_H_ang": [2.12, 2.08, 2.25, 2.28, 1.99, 3.85], "largest_move_of_a_slab_atom_but_H_ang": 0.12, "bader_charge_e": -2.27, "atoms'_Hirshfeld_moments_muB": [0.0, 0.0, 0.0, 0.0, 0.0, 0.0], "moment_of_the_cell_muB": 0.0, "work_function_eV": 4.11, "binding_within_the_cluster_lifted_off_and_frozen_eV": 24.37, "binding_of_that_frozen_cluster_to_the_slab_eV": 21.67, "distance_to_its_periodic_image_ang": 5.3, "atoms_from_its_middle_ang": ["Re 1.81 1.24 -0.31", "Re -0.58 2.17 -0.34", "Re -1.42 -0.16 -0.18", "Re 0.92 -1.13 -0.15", "Re -1.02 -2.74 -0.44", "Re 0.28 0.62 1.42"], "nearest_slab_atoms_ang": ["Ta 0.49 -2.64 -2.43", "Ta 3.00 1.80 -2.51", "Ta 0.50 3.28 -2.43", "Ta -2.08 -1.23 -2.45", "Ta -2.16 1.78 -2.42", "Ta 0.39 0.30 -2.33", "Ta -2.08 -4.12 -2.43", "Ta 2.99 -1.12 -2.34"]}}, "lone_adatom": {"binding_against_the_free_atom_eV": {"PBEsol": 7.62, "r²SCAN+rVV10": 6.94, "RPBE": 6.25}, "in_PBEsol": {"each_atom's_nearest_in_the_slab_ang": ["Ta 2.50, Ta 2.50, Ta 2.50"], "heights_over_the_clean_slab's_highest_atom_but_H_ang": [1.85], "largest_move_of_a_slab_atom_but_H_ang": 0.03, "bader_charge_e": -0.76, "atoms'_Hirshfeld_moments_muB": [0.0], "moment_of_the_cell_muB": 0.0, "work_function_eV": 4.68}}, "free_atom's_unpaired_electrons": {"PBEsol": 5.0, "r²SCAN+rVV10": 5.0, "RPBE": 5.0}, "bulk_metal_cohesive_energy_eV": {"PBEsol": 8.79, "r²SCAN+rVV10": 7.96, "RPBE": 7.05}, "clean_slab_in_PBEsol": {"work_function_eV": 5.13}, "other_runs": "Those of the lone adatom, the clean slab and the other references are in this pair's record of two atoms, and each smaller cluster's in its own.", "notes_on_the_results": {"doubts": ["With 5 and 6 Re a learned potential gave a lower structure that came too near its periodic image, such as an endless chain, so a larger cell may hold a lower and longer shape.", "The program questioned the state or energy of the flat cluster of 5 in r²SCAN+rVV10 (unconfirmed_state), the heaped cluster of 5 in r²SCAN+rVV10 (unconfirmed_state), the flat cluster in r²SCAN+rVV10 (unconfirmed_state), the heaped cluster in r²SCAN+rVV10 (unconfirmed_state) and the clean slab in r²SCAN+rVV10 (lower_energy_magnetic_state, unconfirmed_state).", "The clean slab is magnetic in r²SCAN+rVV10, which may be an artefact, and the energies there include whatever of that magnetism the metal quenches."]}, "run_times": ["relaxations with a learned potential, and not DFT, 5 runs (90 atoms): 1 to 21 s each on one shared H100.", "search for a cluster's structures on the learned potential PET-MAD-S v1.6.0 (90 atoms): 523 s on 8 vCPUs (AMD EPYC).", "search for a cluster's structures on the learned potential PET-OMat-S v1.0.0 (90 atoms): 630 s on 8 vCPUs (AMD EPYC).", "PBEsol points of a first look at a cluster, in the DFT code, 8 runs (90 atoms): 219 to 421 s each on 8 vCPUs (AMD EPYC, AMD EPYC 9755).", "PBEsol points of a first look at a cluster (first steps chosen on PET-MAD-S v1.6.0, corrected to them), in the DFT code, 8 runs (90 atoms): 224 to 983 s each on 8 vCPUs (AMD EPYC, AMD EPYC 9755, Intel Xeon).", "PBEsol points of a first look at a cluster (first steps chosen on PET-OMat-S v1.0.0, corrected to them), in the DFT code, 6 runs (90 atoms): 220 to 542 s each on 8 vCPUs (AMD EPYC, AMD EPYC 9755, Intel Xeon).", "PBEsol points that relax a cluster (first steps chosen on PET-OMat-S v1.0.0, corrected to them), in the DFT code, 2 runs (90 atoms): 100 to 139 s each on 8 vCPUs (AMD EPYC).", "PBEsol points that relax a cluster, with the search for lower states, in the DFT code, 2 runs (90 atoms): 701 to 852 s each on 16 vCPUs (AMD EPYC, Intel Xeon).", "PBEsol points that relax a cluster, with the search for lower states (first steps chosen on PET-OMat-S v1.0.0, corrected to them), in the DFT code (90 atoms): 1,089 s on 16 vCPUs (AMD EPYC).", "r²SCAN+rVV10 points that relax a cluster, with the search for lower states, in the DFT code, 2 runs (90 atoms): 7,256 to 8,913 s each on 16 vCPUs (Intel Xeon).", "RPBE points that relax a cluster, with the search for lower states, in the DFT code, 2 runs (90 atoms): 864 to 1,491 s each on 16 vCPUs (AMD EPYC, Intel Xeon).", "PBEsol single points of a cluster lifted off its slab, with the search for lower states, in the DFT code, 2 runs (6 atoms): 171 to 188 s each on 8 vCPUs (AMD EPYC 9755, Intel Xeon)."]}